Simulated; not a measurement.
{"material": "C2/m In₂Ge₂O₇(111) on R-3m CdCN₂(11-20)", "family": "junctions of semiconductors and insulators", "design": {"substrate": "CdCN2", "film": "In2Ge2O7", "fit": 1}, "method": "One abrupt interface between two stoichiometric slabs in vacuum, at 0 K, with the film strained to the substrate. Indices are on the axes of each space group's standard setting. Each crystal was relaxed beforehand in r²SCAN+rVV10 in VASP. The learned potential PET-MAD ranked its faces and endings, and with D3 chose the arrangement, and but for magnetic metals and some other magnets set the film's thinning and inner displacements and each slab's far face, which DFT holds as they are. r²SCAN+rVV10 in our DFT code (PAW, 480 eV, dipole correction) relaxed up to 6 Å on each side of the interface, and the same atoms of each slab alone, for up to three pairs of endings. The values are those of the pair with the highest work of separation less the cost of its two cuts, which is the potential's less what the bare slabs gain in DFT. Band edges are those of the unstrained bulk crystals in HSE06, plus any spin–orbit shift from r²SCAN in VASP, lined up by the atoms' potentials in each slab's middle, and followed to the interface along any field there.", "check_against_measurements": {"summary": "The valence offsets were compared with published measurements on 103 pairs, whatever face was measured, and the conduction offsets on 40, many of them derived from measured gaps. They were 0.91 and 0.93 eV off (root mean square). Half of the valence offsets were within 0.38 eV, but 19 missed by over 1 eV, and the worst by 3.9 eV. Sorted afterwards, those with a face that is said to be made neutral by a partly filled plane, or with a warning of a field, did no better than predicting no change, and those with a gap of over 6 eV were about 1.2 eV off. The work and the dipole are unchecked. About a fifth of the library was added after this comparison: most of its magnets, ordered alloys and semimetals, every crystal of over 24 atoms, and those with Pr, Nd or a noble gas.", "properties": {"valence offset": {"bar": "missed, with a mean error in a change of 0.92 eV, against a bar of 0.35 and 1.76 for predicting no change", "least_change_taken_as_resolved": "0.95 eV"}, "conduction offset": {"bar": "missed, with a mean error in a change of 0.70 eV, against a bar of 0.35 and 1.42 for predicting no change", "least_change_taken_as_resolved": "0.95 eV"}}}, "known_limit": "Our DFT code often warns that a k-mesh, which is shifted off Γ, lacks the crystal's symmetry. For 107 bulk crystals with that warning, the HSE06 gaps were within 0.1 eV of VASP's. Its effect on the slabs is untested.", "warnings": ["Nothing tests how far the two crystals would react in time, or whether this interface could be grown. Other faces, endings or oxygen contents can give very different values."], "caution": "Some of these results are doubtful; see the notes after them.", "substrate": {"formula": "CdCN2", "space_group": "R-3m", "lattice_lengths_A": [3.533, 3.533, 14.586], "face": "(11-20)", "cells_in_the_ending": 1, "outer_planes_before_relaxing": "CdCN₂, CdCN₂ at 1.8 Å", "on_the_relaxed_bare_face": "each element's outermost atom lies at a depth of 0.0 Å for C, 0.0 Å for N and 0.1 Å for Cd", "hse06_gap_eV": 3.6, "r2scan_rvv10_gap_without_spin_orbit_coupling_eV": 2.73, "spin_orbit_coupling_included": true, "bare_ionisation_energy_eV": 5.53, "bare_electron_affinity_eV": 1.93}, "film": {"formula": "In2Ge2O7", "space_group": "C2/m", "lattice_lengths_A": [6.693, 8.808, 4.938], "face": "(111)", "cells_in_the_ending": 1, "outer_planes_before_relaxing": "O, InGeO at 0.6 Å, O at 0.8 Å, O at 1.2 Å", "on_the_relaxed_bare_face": "each element's outermost atom lies at a depth of 0.0 Å for O, 0.6 Å for In and 0.9 Å for Ge", "note": "The lattice lengths are the unstrained crystal's, and the bare levels the strained film's.", "hse06_gap_eV": 3.88, "r2scan_rvv10_gap_without_spin_orbit_coupling_eV": 2.72, "spin_orbit_coupling_included": true, "bare_ionisation_energy_eV": 8.34, "bare_electron_affinity_eV": 4.46}, "fit": "2 cells of In₂Ge₂O₇(111) on 3 of CdCN₂(11-20), with [10-1] along [4-40-1], in 89.3 Å² and 264 atoms; the film is strained by +4.7% and −1.6% in the plane and −1.3% along its normal", "values": {"valence_offset_eV": -2.09, "conduction_offset_eV": -1.81, "work_of_separation_J_per_m2": 1.2, "shortest_distance_across_A": 1.88, "interface_dipole_eV": 0.72, "alignment": "staggered (type II), with the lower conduction edge in In₂Ge₂O₇ and the higher valence edge in CdCN₂"}, "standard_errors": {}, "definitions": {"valence_offset_eV": "The film's valence edge less the substrate's.", "conduction_offset_eV": "The film's conduction edge less the substrate's.", "work_of_separation_J_per_m2": "The energy to part the interface into two relaxed slabs, with the film still strained.", "shortest_distance_across_A": "The shortest distance between an atom of the substrate and one of the film.", "interface_dipole_eV": "How far joining raises the film's levels against the substrate's, from where a common vacuum level puts them."}, "search": ["the learned potential PET-MAD, with D3's dispersion, relaxed 32 placings, and has a work of separation of 1.23 J/m² for this one", "CdCN₂ ends, before relaxing and in one cell of its face, in CdCN₂, CdCN₂ at 1.8 Å", "In₂Ge₂O₇ ends, before relaxing and in one cell of its face, in O, InGeO at 0.6 Å, O at 0.8 Å, O at 1.2 Å"], "other_endings": [], "bonding": "shortest distance across 1.88 Å (Ge–N, the film's atom first); contacts within 1.17 times their covalent radii and 0.7 Å of both atoms' shortest: Ge–N 2.2 per nm² at 1.88–1.90 Å, O–Cd 5.6 per nm² at 2.11–2.36 Å, In–N 2.2 per nm² at 2.22–2.40 Å", "structure": {"cell_A": [[-7.64, 5.643, 0.0], [-8.178, -5.643, 0.0], [0.0, 0.0, 51.2]], "symbols": "Cd C N N Cd C N N Cd C N N Cd C N N Cd C N N Cd C N N Cd C N N Cd C N N Cd C N N Cd C N N Cd C N N Cd C N N Cd C N N Cd C N N Cd C N N Cd C N N Cd C N N Cd C N N Cd C N N Cd C N N Cd C N N Cd C N N Cd C N N Cd C N N Cd C N N Cd C N N Cd C N N Cd C N N Cd C N N Cd C N N Cd C N N Cd C N N Cd C N N O O In Ge O O O Ge In O O O O In Ge O O O Ge In O O O O In Ge O O O Ge In O O O O In Ge O O O Ge In O O O O In Ge O O O Ge In O O O O In Ge O O O Ge In O O O O In Ge O O O Ge In O O O O In Ge O O O Ge In O O O O In Ge O O O Ge In O O O O In Ge O O O Ge In O O O O In Ge O O O Ge In O O O O In Ge O O O Ge In O O", "substrate_atoms": 132, "positions_from_the_learned_potential_A": [[-5.27, -0.0, 7.1], [-9.09, 2.82, 6.89], [-8.07, 3.51, 6.9], [-10.1, 2.12, 6.9], [-6.45, 2.82, 8.52], [-7.9, 0.0, 8.7], [-6.82, 0.57, 8.71], [-3.71, -0.57, 8.72], [-5.27, 0.0, 10.45], [-9.09, 2.82, 10.39], [-7.97, 3.31, 10.39], [-10.22, 2.33, 10.39], [-6.46, 2.82, 12.16], [-7.91, 0.0, 12.16], [-6.77, 0.48, 12.16], [-3.77, -0.48, 12.16], [-5.27, 0.0, 13.93], [-9.09, 2.82, 13.93], [-7.96, 3.3, 13.93], [-10.23, 2.35, 13.93], [-6.46, 2.82, 15.69], [-7.91, 0.0, 15.69], [-6.77, 0.48, 15.69], [-3.77, -0.48, 15.69], [-5.27, 0.0, 17.46], [-9.09, 2.82, 17.46], [-7.96, 3.3, 17.46], [-10.23, 2.35, 17.46], [-6.46, 2.82, 19.23], [-7.91, 0.0, 19.23], [-6.77, 0.48, 19.23], [-3.77, -0.48, 19.23], [-5.28, -0.06, 21.01], [-9.07, 2.84, 20.99], [-7.95, 3.32, 20.9], [-10.2, 2.37, 21.08], [-6.35, 2.81, 22.69], [-7.98, 0.02, 22.82], [-6.84, 0.46, 22.69], [-3.81, -0.49, 22.87], [-10.45, 0.09, 24.84], [-8.94, 2.89, 24.44], [-8.07, 3.5, 23.92], [-9.91, 2.32, 25.02], [-15.81, -0.0, 7.1], [-11.99, -2.82, 6.89], [-10.98, -2.13, 6.9], [-4.83, 2.12, 6.9], [-9.36, -2.82, 8.52], [-2.63, 0.0, 8.7], [-1.55, 0.57, 8.71], [-14.26, -0.57, 8.72], [-15.82, 0.0, 10.45], [-3.82, 2.82, 10.39], [-10.87, -2.33, 10.39], [-4.95, 2.33, 10.39], [-9.36, -2.82, 12.16], [-2.64, 0.0, 12.16], [-1.5, 0.48, 12.16], [-14.32, -0.48, 12.16], [-8.18, -5.64, 13.93], [-12.0, -2.82, 13.93], [-10.86, -2.35, 13.93], [-4.95, 2.35, 13.93], [-9.36, -2.82, 15.69], [-2.64, 0.0, 15.69], [-1.5, 0.48, 15.69], [-14.32, -0.48, 15.69], [-8.18, -5.64, 17.46], [-12.0, -2.82, 17.46], [-10.86, -2.35, 17.46], [-4.95, 2.35, 17.46], [-9.36, -2.82, 19.23], [-2.64, 0.0, 19.23], [-1.5, 0.48, 19.23], [-14.32, -0.48, 19.23], [-8.15, -5.62, 20.99], [-11.98, -2.82, 21.0], [-10.88, -2.28, 21.04], [-4.9, 2.29, 20.95], [-9.48, -2.77, 22.73], [-2.68, -0.01, 22.76], [-1.57, 0.49, 22.65], [-14.15, -0.49, 22.64], [-5.58, -0.09, 24.59], [-3.64, 2.56, 24.61], [-10.59, -3.04, 24.84], [-4.83, 2.55, 24.42], [-10.54, -0.0, 7.1], [-6.72, -2.82, 6.89], [-5.71, -2.13, 6.9], [-7.74, -3.52, 6.9], [-11.73, 2.82, 8.52], [-13.17, 0.0, 8.7], [-12.09, 0.57, 8.71], [-8.98, -0.57, 8.72], [-10.54, 0.0, 10.45], [-6.73, -2.82, 10.39], [-5.6, -2.33, 10.39], [-7.85, -3.31, 10.39], [-4.09, -2.82, 12.16], [-13.18, 0.0, 12.16], [-12.05, 0.48, 12.16], [-9.04, -0.48, 12.16], [-10.55, 0.0, 13.93], [-6.73, -2.82, 13.93], [-5.59, -2.35, 13.93], [-7.86, -3.3, 13.93], [-4.09, -2.82, 15.69], [-13.18, 0.0, 15.69], [-12.05, 0.48, 15.69], [-9.04, -0.48, 15.69], [-10.55, 0.0, 17.46], [-6.73, -2.82, 17.46], [-5.59, -2.35, 17.46], [-7.86, -3.3, 17.46], [-4.09, -2.82, 19.23], [-13.18, 0.0, 19.23], [-12.05, 0.48, 19.23], [-9.04, -0.48, 19.23], [-10.54, 0.06, 21.06], [-6.67, -2.85, 20.86], [-5.54, -2.37, 21.01], [-7.78, -3.33, 20.71], [-11.69, 2.84, 22.82], [-13.06, 0.03, 22.81], [-11.94, 0.52, 22.97], [-9.12, -0.42, 22.95], [-8.14, -5.55, 24.3], [-6.61, -2.8, 24.03], [-5.56, -2.38, 24.59], [-7.56, -3.3, 23.52], [-3.55, 0.8, 44.31], [-7.37, -3.89, 44.08], [-13.56, 0.33, 43.67], [-2.68, -0.51, 43.41], [-4.18, -1.38, 43.05], [-9.63, -2.06, 43.53], [-7.13, -1.02, 43.73], [-7.82, -2.5, 43.16], [-11.33, -3.31, 42.71], [-1.84, 0.61, 42.36], [-12.86, 1.43, 42.02], [-7.84, -2.84, 41.39], [-10.7, -2.93, 40.69], [-8.98, -4.5, 40.6], [-13.15, 0.8, 40.42], [-14.7, -0.04, 40.44], [-3.99, -0.34, 40.07], [-1.28, -0.67, 39.58], [-10.71, -1.55, 39.63], [-7.3, -1.86, 39.45], [-5.61, -3.49, 39.33], [-8.79, -3.31, 38.86], [-11.2, -1.97, 37.99], [-6.47, -1.77, 37.52], [-4.51, 2.23, 37.41], [-9.22, -3.78, 37.23], [-2.58, 1.02, 37.19], [-7.99, -4.93, 36.8], [-12.85, 0.4, 36.42], [-14.39, -0.44, 36.38], [-3.01, -0.81, 36.21], [-9.23, -2.44, 36.09], [-12.41, -2.26, 35.62], [-6.64, 4.73, 34.75], [-2.18, -0.72, 34.28], [-8.4, -2.36, 34.17], [-4.93, -2.73, 33.99], [-6.47, -3.57, 33.95], [-3.43, 1.76, 33.56], [-8.83, -4.19, 33.18], [-2.19, 0.61, 33.14], [-14.54, 0.24, 32.97], [-4.94, -1.39, 32.85], [-7.86, 4.44, 32.38], [-2.62, 0.13, 31.51], [-13.7, 0.31, 31.06], [-11.98, -1.33, 30.95], [-8.55, -1.64, 30.71], [-10.08, -2.51, 30.73], [-7.38, -2.86, 30.22], [-4.3, 2.48, 30.02], [-6.08, -3.98, 29.97], [-2.41, 1.32, 29.73], [-0.68, -0.18, 29.66], [-3.77, -0.31, 29.11], [-13.88, 1.03, 28.34], [-9.69, -3.86, 27.83], [-8.17, -5.6, 27.67], [-4.67, -0.68, 27.64], [-6.26, -1.49, 27.54], [-11.86, -2.27, 27.15], [-9.31, -1.17, 26.44], [-10.19, -2.66, 26.67], [-5.81, -3.42, 26.55], [-4.33, 0.46, 26.38], [-7.58, -4.49, 26.04], [-11.46, 0.8, 44.31], [-7.11, 1.75, 44.08], [-5.65, 0.33, 43.67], [-10.59, -0.51, 43.41], [-12.09, -1.38, 43.05], [-9.36, 3.58, 43.53], [-6.86, 4.62, 43.73], [-7.55, 3.15, 43.16], [-11.06, 2.33, 42.71], [-9.74, 0.61, 42.36], [-4.95, 1.43, 42.02], [-7.57, 2.8, 41.39], [-10.44, 2.71, 40.69], [-8.71, 1.14, 40.6], [-5.24, 0.8, 40.42], [-6.79, -0.04, 40.44], [-11.9, -0.34, 40.07], [-9.19, -0.67, 39.58], [-2.8, -1.55, 39.63], [-7.03, 3.78, 39.45], [-5.35, 2.15, 39.33], [-8.53, 2.34, 38.86], [-3.29, -1.97, 37.99], [-6.2, 3.87, 37.52], [-12.42, 2.23, 37.41], [-8.95, 1.86, 37.23], [-10.49, 1.02, 37.19], [-7.72, 0.71, 36.8], [-4.94, 0.4, 36.42], [-6.48, -0.44, 36.38], [-10.92, -0.81, 36.21], [-8.97, 3.2, 36.09], [-4.51, -2.26, 35.62], [-6.91, -0.92, 34.75], [-10.09, -0.72, 34.28], [-8.13, 3.28, 34.17], [-4.67, 2.91, 33.99], [-6.2, 2.07, 33.95], [-11.34, 1.76, 33.56], [-8.56, 1.45, 33.18], [-10.1, 0.61, 33.14], [-6.63, 0.24, 32.97], [-12.85, -1.39, 32.85], [-8.13, -1.21, 32.38], [-10.53, 0.13, 31.51], [-5.81, 0.33, 31.08], [-4.06, -1.34, 30.96], [-8.3, 4.05, 30.72], [-9.8, 3.14, 30.68], [-7.08, 2.91, 30.19], [-12.17, 2.47, 30.03], [-5.86, 1.69, 29.99], [-10.27, 1.27, 29.74], [-8.59, -0.29, 29.57], [-11.65, -0.32, 29.08], [-6.1, 1.06, 28.38], [-9.39, 1.67, 27.86], [-7.87, -0.0, 27.54], [-12.58, -0.62, 27.62], [-5.99, 4.21, 27.46], [-3.92, -2.31, 27.16], [-8.93, 4.4, 26.69], [-9.87, 2.99, 26.8], [-5.64, 2.27, 26.65], [-12.15, 0.47, 26.3], [-7.12, 1.03, 25.85]], "relaxed_positions_A": [[-5.27, -0.0, 7.1], [-9.09, 2.82, 6.89], [-8.07, 3.51, 6.9], [-10.1, 2.12, 6.9], [-6.45, 2.82, 8.52], [-7.9, 0.0, 8.7], [-6.82, 0.57, 8.71], [-3.71, -0.57, 8.72], [-5.27, 0.0, 10.45], [-9.09, 2.82, 10.39], [-7.97, 3.31, 10.39], [-10.22, 2.33, 10.39], [-6.46, 2.82, 12.16], [-7.91, 0.0, 12.16], [-6.77, 0.48, 12.16], [-3.77, -0.48, 12.16], [-5.27, 0.0, 13.93], [-9.09, 2.82, 13.93], [-7.96, 3.3, 13.93], [-10.23, 2.35, 13.93], [-6.46, 2.82, 15.69], [-7.91, 0.0, 15.69], [-6.77, 0.48, 15.69], [-3.77, -0.48, 15.69], [-5.27, 0.0, 17.46], [-9.09, 2.82, 17.46], [-7.96, 3.3, 17.46], [-10.23, 2.35, 17.46], [-6.46, 2.82, 19.23], [-7.91, 0.0, 19.23], [-6.77, 0.48, 19.23], [-3.77, -0.48, 19.23], [-5.28, -0.07, 20.99], [-9.07, 2.84, 21.0], [-7.94, 3.31, 20.91], [-10.2, 2.38, 21.1], [-6.36, 2.81, 22.68], [-7.97, 0.02, 22.82], [-6.83, 0.45, 22.69], [-3.8, -0.49, 22.86], [-10.44, 0.09, 24.82], [-8.94, 2.89, 24.44], [-8.07, 3.51, 23.93], [-9.91, 2.32, 25.03], [-15.81, -0.0, 7.1], [-11.99, -2.82, 6.89], [-10.98, -2.13, 6.9], [-4.83, 2.12, 6.9], [-9.36, -2.82, 8.52], [-2.63, 0.0, 8.7], [-1.55, 0.57, 8.71], [-14.26, -0.57, 8.72], [-15.82, 0.0, 10.45], [-3.82, 2.82, 10.39], [-10.87, -2.33, 10.39], [-4.95, 2.33, 10.39], [-9.36, -2.82, 12.16], [-2.64, 0.0, 12.16], [-1.5, 0.48, 12.16], [-14.32, -0.48, 12.16], [-8.18, -5.64, 13.93], [-12.0, -2.82, 13.93], [-10.86, -2.35, 13.93], [-4.95, 2.35, 13.93], [-9.36, -2.82, 15.69], [-2.64, 0.0, 15.69], [-1.5, 0.48, 15.69], [-14.32, -0.48, 15.69], [-8.18, -5.64, 17.46], [-12.0, -2.82, 17.46], [-10.86, -2.35, 17.46], [-4.95, 2.35, 17.46], [-9.36, -2.82, 19.23], [-2.64, 0.0, 19.23], [-1.5, 0.48, 19.23], [-14.32, -0.48, 19.23], [-8.15, -5.62, 20.97], [-11.99, -2.82, 21.0], [-10.89, -2.27, 21.03], [-4.91, 2.28, 20.96], [-9.45, -2.75, 22.69], [-2.67, 0.0, 22.75], [-1.56, 0.51, 22.64], [-14.16, -0.48, 22.66], [-5.53, -0.07, 24.56], [-3.61, 2.53, 24.61], [-10.56, -3.07, 24.85], [-4.8, 2.5, 24.41], [-10.54, -0.0, 7.1], [-6.72, -2.82, 6.89], [-5.71, -2.13, 6.9], [-7.74, -3.52, 6.9], [-11.73, 2.82, 8.52], [-13.17, 0.0, 8.7], [-12.09, 0.57, 8.71], [-8.98, -0.57, 8.72], [-10.54, 0.0, 10.45], [-6.73, -2.82, 10.39], [-5.6, -2.33, 10.39], [-7.85, -3.31, 10.39], [-4.09, -2.82, 12.16], [-13.18, 0.0, 12.16], [-12.05, 0.48, 12.16], [-9.04, -0.48, 12.16], [-10.55, 0.0, 13.93], [-6.73, -2.82, 13.93], [-5.59, -2.35, 13.93], [-7.86, -3.3, 13.93], [-4.09, -2.82, 15.69], [-13.18, 0.0, 15.69], [-12.05, 0.48, 15.69], [-9.04, -0.48, 15.69], [-10.55, 0.0, 17.46], [-6.73, -2.82, 17.46], [-5.59, -2.35, 17.46], [-7.86, -3.3, 17.46], [-4.09, -2.82, 19.23], [-13.18, 0.0, 19.23], [-12.05, 0.48, 19.23], [-9.04, -0.48, 19.23], [-10.54, 0.07, 21.04], [-6.68, -2.85, 20.87], [-5.54, -2.39, 21.02], [-7.8, -3.31, 20.74], [-11.68, 2.84, 22.84], [-13.06, 0.02, 22.83], [-11.93, 0.51, 22.98], [-9.12, -0.41, 22.94], [-8.15, -5.52, 24.28], [-6.59, -2.77, 24.03], [-5.54, -2.38, 24.61], [-7.55, -3.26, 23.53], [-3.56, 0.8, 44.31], [-7.38, -3.89, 44.08], [-13.57, 0.33, 43.67], [-2.69, -0.51, 43.41], [-4.19, -1.38, 43.05], [-9.64, -2.06, 43.54], [-7.14, -1.02, 43.73], [-7.83, -2.5, 43.16], [-11.34, -3.31, 42.71], [-1.84, 0.62, 42.36], [-12.87, 1.43, 42.02], [-7.85, -2.84, 41.4], [-10.71, -2.93, 40.69], [-8.99, -4.5, 40.6], [-13.16, 0.8, 40.43], [-14.71, -0.04, 40.44], [-4.0, -0.33, 40.08], [-1.29, -0.67, 39.58], [-10.72, -1.55, 39.63], [-7.31, -1.86, 39.45], [-5.62, -3.49, 39.34], [-8.8, -3.31, 38.86], [-11.21, -1.97, 37.99], [-6.48, -1.77, 37.52], [-4.52, 2.23, 37.41], [-9.23, -3.78, 37.23], [-2.59, 1.02, 37.19], [-8.0, -4.93, 36.8], [-12.86, 0.4, 36.42], [-14.4, -0.43, 36.38], [-3.02, -0.81, 36.21], [-9.24, -2.44, 36.09], [-12.42, -2.25, 35.62], [-6.65, 4.73, 34.75], [-2.19, -0.72, 34.28], [-8.41, -2.36, 34.17], [-4.94, -2.73, 33.99], [-6.48, -3.57, 33.95], [-3.44, 1.76, 33.56], [-8.84, -4.19, 33.18], [-2.2, 0.62, 33.14], [-14.55, 0.24, 32.97], [-4.95, -1.39, 32.85], [-7.87, 4.44, 32.38], [-2.63, 0.13, 31.51], [-13.71, 0.3, 31.07], [-11.99, -1.33, 30.95], [-8.55, -1.64, 30.72], [-10.08, -2.51, 30.73], [-7.38, -2.86, 30.25], [-4.29, 2.47, 30.03], [-6.08, -3.98, 29.98], [-2.41, 1.32, 29.72], [-0.68, -0.17, 29.66], [-3.78, -0.31, 29.12], [-13.89, 1.04, 28.34], [-9.67, -3.86, 27.84], [-8.15, -5.6, 27.68], [-4.64, -0.72, 27.64], [-6.24, -1.5, 27.56], [-11.83, -2.28, 27.17], [-9.3, -1.18, 26.45], [-10.17, -2.68, 26.66], [-5.81, -3.44, 26.54], [-4.31, 0.45, 26.4], [-7.58, -4.49, 26.04], [-11.47, 0.8, 44.31], [-7.11, 1.75, 44.08], [-5.66, 0.33, 43.67], [-10.6, -0.51, 43.41], [-12.1, -1.38, 43.05], [-9.37, 3.59, 43.54], [-6.87, 4.62, 43.73], [-7.56, 3.15, 43.16], [-11.07, 2.33, 42.71], [-9.75, 0.62, 42.36], [-4.96, 1.43, 42.02], [-7.58, 2.8, 41.4], [-10.44, 2.71, 40.69], [-8.72, 1.14, 40.6], [-5.25, 0.8, 40.43], [-6.8, -0.04, 40.44], [-11.91, -0.33, 40.08], [-9.2, -0.67, 39.58], [-2.81, -1.55, 39.63], [-7.04, 3.78, 39.45], [-5.35, 2.15, 39.34], [-8.53, 2.34, 38.86], [-3.3, -1.97, 37.99], [-6.21, 3.87, 37.52], [-12.43, 2.23, 37.41], [-8.96, 1.86, 37.23], [-10.5, 1.02, 37.19], [-7.73, 0.71, 36.8], [-4.95, 0.4, 36.42], [-6.49, -0.43, 36.38], [-10.93, -0.81, 36.21], [-8.97, 3.2, 36.09], [-4.51, -2.25, 35.62], [-6.92, -0.92, 34.75], [-10.1, -0.72, 34.28], [-8.14, 3.28, 34.17], [-4.67, 2.91, 33.99], [-6.21, 2.07, 33.95], [-11.35, 1.76, 33.56], [-8.57, 1.45, 33.18], [-10.11, 0.62, 33.14], [-6.64, 0.24, 32.97], [-12.86, -1.39, 32.85], [-8.13, -1.2, 32.38], [-10.54, 0.13, 31.51], [-5.83, 0.33, 31.08], [-4.06, -1.34, 30.96], [-8.29, 4.05, 30.72], [-9.79, 3.14, 30.68], [-7.04, 2.94, 30.22], [-12.18, 2.46, 30.06], [-5.86, 1.69, 29.99], [-10.27, 1.27, 29.74], [-8.58, -0.29, 29.58], [-11.67, -0.32, 29.09], [-6.12, 1.09, 28.38], [-9.37, 1.65, 27.87], [-7.86, -0.01, 27.53], [-12.56, -0.65, 27.61], [-5.98, 4.21, 27.46], [-3.9, -2.34, 27.18], [-8.93, 4.39, 26.75], [-9.85, 2.96, 26.8], [-5.62, 2.26, 26.65], [-12.13, 0.46, 26.31], [-7.1, 1.03, 25.85]], "largest_force_eV_per_A": 0.032}, "notes_on_the_results": {"warnings": ["The joined cell has rearranged, moving an atom of O in In₂Ge₂O₇ by 1.5 Å, and another search could end elsewhere.", "Alone, the slab of In₂Ge₂O₇ has rearranged, moving an atom of O by 1.8 Å, much as in the joined cell. Its bare levels are that slab's, and the work is measured against it."]}, "run_times": ["structure search with the learned potential PET-MAD and D3 (264 atoms): 1,356 s on 16 vCPUs (AMD EPYC).", "r²SCAN+rVV10 potentials and edges of a bulk crystal in our DFT code, 2 runs (4 to 11 atoms): 4 to 6 s each on 16 vCPUs (AMD EPYC).", "HSE06 band edges of a bulk crystal in our DFT code, 2 runs (4 to 11 atoms): 6 to 14 s each on 16 vCPUs (AMD EPYC, Intel Xeon).", "r²SCAN+rVV10 relaxation of a slab in our DFT code, 3 runs (132 to 264 atoms): 122 to 983 s each on 16 vCPUs (AMD EPYC).", "r²SCAN+rVV10 single point of a slab in our DFT code, 3 runs (132 to 264 atoms): 61 to 455 s each on 16 vCPUs (AMD EPYC)."]}